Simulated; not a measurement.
{"material": "P-6m2 TaN(11-20) on Pca2₁ ZrO₂(210)", "family": "metals on semiconductors and insulators", "design": {"substrate": "ZrO2 Pca2_1", "film": "TaN P-6m2", "fit": 1}, "method": "One abrupt interface between two stoichiometric slabs in vacuum, at 0 K, with the film strained to the substrate. Indices are on the axes of each space group's standard setting. Each crystal was relaxed beforehand in r²SCAN+rVV10 in VASP. The learned potential PET-MAD ranked its faces and endings, and with D3 chose the arrangement, and but for magnetic metals and some other magnets set the film's thinning and inner displacements and each slab's far face, which DFT holds as they are. r²SCAN+rVV10 in our DFT code (PAW, 480 eV, dipole correction) relaxed up to 6 Å on each side of the interface, and the same atoms of each slab alone, for up to three pairs of endings. The values are those of the pair with the highest work of separation less the cost of its two cuts, which is the potential's less what the bare slabs gain in DFT. Band edges are those of the unstrained bulk crystals in HSE06, plus any spin–orbit shift from r²SCAN in VASP, lined up by the atoms' potentials in each slab's middle, and followed to the interface along any field there.", "check_against_measurements": {"summary": "The barriers were compared with published measurements on 249 pairs, whatever face was measured and with a pair's two barriers related by its measured gap, and were 0.45 eV off for electrons and 0.53 for holes (root mean square), with the largest misses on wide gaps. Their differences between two substrates under one metal beat predicting none, though for electrons only narrowly without the gaps of over 5 eV, but those between two metals on one substrate didn't: they were 0.44 eV off against 0.38, though 70% of those measured at 0.2 eV or more had the right sign. The works were compared with those of 62 pairs, mostly from liquid drops on ceramics or glass and then raised by 28% (the median by which the solid metals' calculated surface energies exceed their liquids' measured surface tensions), and were 0.76 J/m² too high on average, most of all on nitrides, SiC and diamond, and their differences were worse than predicting none (1.04 against 0.54 J/m²). The dipole is unchecked. Where two metals' barriers were calculated to differ by 0.65 eV or more, the measured difference was typically a third of that, so a ranking of metals is the calculation's, and may not hold in real contacts. The 25 electron barriers that were calculated at 0.6 eV or less, with 1.5 eV or more for holes, were 0.5 eV too low on average. About a fifth of the library was added after this comparison: most of its magnets, ordered alloys and semimetals, every crystal of over 24 atoms, and those with Pr, Nd or a noble gas. Eleven electron barriers with those metals, seven of them Cr's, were then 0.77 eV off, or 0.43 without Cr on BN, which was 2.2 eV too low. Three more were stopped unfinished.", "properties": {"electron barrier": {"bar": "missed, with an error in a change of substrate of 0.63 eV, against a bar of 0.40 and 1.31 for predicting no change", "least_change_taken_as_resolved": "0.65 eV"}, "hole barrier": {"bar": "missed, with an error in a change of substrate of 0.80 eV, against a bar of 0.40 and 1.71 for predicting no change", "least_change_taken_as_resolved": "0.8 eV"}}, "failed": {"a barrier's change between two metals on one substrate": "an error of 0.44 eV, against a bar of 0.40 and 0.38 for predicting no change", "work of separation": "an error in a change of 1.04 J/m², against a bar of 0.45 and 0.54 for predicting no change"}}, "known_limit": "Against measurements of liquid metals on crystals with a gap, this method's works of separation did worse than predicting no change. They are those of ideal, clean faces, and can be many times the measured ones, above all on diamond, SiC and nitrides.", "warnings": ["Nothing tests how far the two crystals would react in time, or whether this interface could be grown. Other faces, endings or oxygen contents can give very different values."], "substrate": {"formula": "ZrO2", "space_group": "Pca2_1", "lattice_lengths_A": [5.272, 5.064, 5.085], "face": "(210)", "cells_in_the_ending": 1, "outer_planes_before_relaxing": "ZrO, ZrO at 0.3 Å, O₃ at 0.7 Å, O₂ at 1.1 Å", "on_the_relaxed_bare_face": "each element's outermost atom lies at a depth of 0.0 Å for O and 0.7 Å for Zr", "hse06_gap_eV": 5.5, "r2scan_rvv10_gap_without_spin_orbit_coupling_eV": 4.39, "spin_orbit_coupling_included": true, "bare_ionisation_energy_eV": 7.57, "bare_electron_affinity_eV": 2.07}, "film": {"formula": "TaN", "space_group": "P-6m2", "lattice_lengths_A": [2.931, 2.931, 2.881], "face": "(11-20)", "cells_in_the_ending": 1, "outer_planes_before_relaxing": "TaN, TaN at 1.5 Å, TaN at 2.9 Å", "on_the_relaxed_bare_face": "each element's outermost atom lies at a depth of 0.0 Å for Ta and 0.1 Å for N", "note": "The lattice lengths are the unstrained crystal's, and the bare levels the strained film's.", "bare_work_function_eV": 4.75}, "fit": "4 cells of TaN(11-20) on 1 of ZrO₂(210), with [1-100] along [001], in 58.1 Å² and 160 atoms; the film is strained by +0.2% and −0.9% in the plane and +0.2% along its normal", "values": {"electron_barrier_eV": 1.17, "hole_barrier_eV": 4.33, "work_of_separation_J_per_m2": 2.23, "shortest_distance_across_A": 1.96, "interface_dipole_eV": 1.52}, "standard_errors": {}, "definitions": {"electron_barrier_eV": "The substrate's conduction edge less the Fermi level.", "hole_barrier_eV": "The Fermi level less the substrate's valence edge.", "work_of_separation_J_per_m2": "The energy to part the interface into two relaxed slabs, with the film still strained.", "shortest_distance_across_A": "The shortest distance between an atom of the substrate and one of the film.", "interface_dipole_eV": "How far joining raises the film's levels against the substrate's, from where a common vacuum level puts them."}, "search": ["the learned potential PET-MAD, with D3's dispersion, relaxed 32 placings, and has a work of separation of 2.88 J/m² for this one", "ZrO₂ ends, before relaxing and in one cell of its face, in ZrO, ZrO at 0.3 Å, O₃ at 0.7 Å, O₂ at 1.1 Å", "TaN ends, before relaxing and in one cell of its face, in TaN, TaN at 1.5 Å, TaN at 2.9 Å"], "other_endings": [], "bonding": "shortest distance across 1.96 Å (Ta–O, the film's atom first); contacts within 1.17 times their covalent radii and 0.7 Å of both atoms' shortest: Ta–O 6.9 per nm² at 1.96–2.08 Å, N–Zr 3.4 per nm² at 2.22–2.25 Å", "structure": {"cell_A": [[5.085, 0.0, 0.0], [0.0, 11.418, 0.0], [0.0, 0.0, 43.2]], "symbols": "O Zr Zr O O O O O O Zr Zr O O Zr Zr O O O O O O Zr Zr O O Zr Zr O O O O O O Zr Zr O O Zr Zr O O O O O O Zr Zr O O Zr Zr O O O O O O Zr Zr O O Zr Zr O O O O O O Zr Zr O O Zr Zr O O O O O O Zr Zr O O Zr Zr O O O O O O Zr Zr O Ta N Ta N Ta N Ta N Ta N Ta N Ta N Ta N Ta N Ta N Ta N Ta N Ta N Ta N Ta N Ta N Ta N Ta N Ta N Ta N Ta N Ta N Ta N Ta N Ta N Ta N Ta N Ta N Ta N Ta N Ta N Ta N", "substrate_atoms": 96, "positions_from_the_learned_potential_A": [[0.91, 6.38, 6.61], [2.08, 5.04, 7.43], [0.16, 10.7, 7.27], [1.18, 0.81, 6.6], [1.36, 9.08, 7.4], [3.96, 8.96, 7.58], [0.93, 3.41, 7.58], [3.45, 3.36, 7.68], [3.49, 0.03, 7.99], [2.28, 1.73, 8.03], [0.13, 7.46, 8.14], [3.49, 6.18, 8.32], [0.96, 10.99, 9.08], [2.65, 9.58, 9.01], [4.88, 3.67, 9.28], [0.99, 5.55, 9.14], [1.15, 2.08, 9.72], [3.71, 1.99, 9.93], [1.34, 8.08, 9.83], [3.89, 8.02, 10.03], [3.23, 4.45, 10.34], [2.62, 6.39, 10.37], [5.04, 0.49, 10.68], [3.32, 10.7, 10.65], [0.66, 3.89, 11.37], [2.47, 2.77, 11.45], [0.02, 8.29, 11.71], [0.74, 10.19, 11.72], [1.27, 6.56, 12.03], [3.81, 6.48, 12.19], [1.27, 1.2, 12.21], [3.81, 1.11, 12.37], [3.25, 8.91, 12.65], [2.55, 10.82, 12.68], [0.01, 4.96, 12.97], [3.25, 3.83, 12.98], [0.71, 8.34, 13.75], [2.55, 7.21, 13.77], [0.01, 1.35, 14.06], [0.71, 3.26, 14.08], [1.27, 11.06, 14.36], [3.81, 10.97, 14.53], [1.27, 5.69, 14.54], [3.81, 5.61, 14.71], [3.25, 1.98, 14.99], [2.55, 3.9, 15.02], [0.01, 9.46, 15.3], [3.25, 8.33, 15.32], [0.71, 1.41, 16.09], [2.55, 0.28, 16.11], [0.01, 5.84, 16.39], [0.71, 7.75, 16.42], [1.27, 4.13, 16.7], [3.81, 4.04, 16.87], [1.27, 10.18, 16.88], [3.81, 10.1, 17.05], [3.25, 6.47, 17.33], [2.55, 8.39, 17.35], [0.01, 2.53, 17.64], [3.25, 1.4, 17.66], [0.71, 5.9, 18.43], [2.55, 4.77, 18.44], [0.01, 10.33, 18.73], [0.71, 0.83, 18.76], [1.27, 8.62, 19.04], [3.81, 8.54, 19.2], [1.27, 3.26, 19.22], [3.82, 3.15, 19.45], [3.3, 10.97, 19.73], [2.54, 1.44, 19.66], [5.07, 7.0, 19.92], [3.24, 5.9, 20.01], [0.8, 10.44, 20.77], [2.54, 9.22, 20.76], [0.04, 3.37, 21.06], [0.72, 5.29, 21.05], [1.32, 1.76, 21.36], [3.86, 1.61, 21.67], [1.2, 7.74, 21.49], [3.74, 7.55, 21.86], [3.44, 4.1, 22.1], [2.44, 5.84, 22.0], [0.02, 0.08, 22.27], [3.33, 10.33, 22.31], [1.08, 3.64, 23.18], [2.66, 2.34, 23.22], [5.06, 7.82, 23.37], [0.74, 9.69, 23.38], [1.42, 6.4, 23.73], [4.09, 6.25, 24.52], [1.32, 0.79, 23.66], [3.76, 0.66, 24.43], [3.65, 8.88, 24.57], [2.39, 10.49, 24.18], [0.5, 4.78, 24.76], [3.83, 3.4, 24.57], [0.94, 3.42, 36.6], [4.54, 4.85, 36.55], [3.62, 3.42, 35.27], [1.91, 4.85, 35.25], [1.06, 3.42, 33.76], [4.45, 4.85, 33.74], [3.6, 3.42, 32.3], [1.92, 4.85, 32.3], [1.06, 3.42, 30.82], [4.45, 4.84, 30.85], [3.58, 3.42, 29.4], [1.88, 4.84, 29.37], [1.03, 3.42, 27.82], [4.36, 4.85, 27.96], [3.52, 3.44, 26.5], [1.91, 4.86, 26.45], [0.94, 6.28, 36.6], [4.54, 7.7, 36.55], [3.62, 6.28, 35.27], [1.91, 7.7, 35.25], [1.06, 6.27, 33.76], [4.45, 7.7, 33.74], [3.6, 6.27, 32.3], [1.92, 7.7, 32.3], [1.05, 6.27, 30.83], [4.46, 7.7, 30.84], [3.58, 6.27, 29.4], [1.9, 7.71, 29.4], [1.03, 6.28, 27.85], [4.42, 7.68, 27.92], [3.51, 6.28, 26.46], [2.0, 7.69, 26.61], [0.94, 9.13, 36.6], [4.54, 10.56, 36.55], [3.62, 9.13, 35.27], [1.91, 10.55, 35.25], [1.06, 9.13, 33.76], [4.45, 10.55, 33.74], [3.6, 9.13, 32.3], [1.92, 10.56, 32.3], [1.06, 9.13, 30.82], [4.46, 10.56, 30.84], [3.6, 9.13, 29.4], [1.91, 10.56, 29.37], [1.08, 9.12, 27.85], [4.45, 10.56, 27.87], [3.57, 9.08, 26.53], [2.01, 10.55, 26.42], [0.94, 0.57, 36.6], [4.54, 1.99, 36.55], [3.62, 0.57, 35.27], [1.91, 1.99, 35.25], [1.06, 0.56, 33.76], [4.45, 1.99, 33.74], [3.6, 0.57, 32.3], [1.92, 1.99, 32.3], [1.07, 0.56, 30.82], [4.46, 1.99, 30.84], [3.61, 0.56, 29.37], [1.91, 1.99, 29.38], [1.1, 0.57, 27.83], [4.43, 2.0, 27.89], [3.58, 0.62, 26.45], [2.01, 1.98, 26.55]], "relaxed_positions_A": [[0.91, 6.38, 6.61], [2.08, 5.04, 7.43], [0.16, 10.7, 7.27], [1.18, 0.81, 6.6], [1.36, 9.08, 7.4], [3.96, 8.96, 7.58], [0.93, 3.41, 7.58], [3.45, 3.36, 7.68], [3.49, 0.03, 7.99], [2.28, 1.73, 8.03], [0.13, 7.46, 8.14], [3.49, 6.18, 8.32], [0.96, 10.99, 9.08], [2.65, 9.58, 9.01], [4.88, 3.67, 9.28], [0.99, 5.55, 9.14], [1.15, 2.08, 9.72], [3.71, 1.99, 9.93], [1.34, 8.08, 9.83], [3.89, 8.02, 10.03], [3.23, 4.45, 10.34], [2.62, 6.39, 10.37], [5.04, 0.49, 10.68], [3.32, 10.7, 10.65], [0.66, 3.89, 11.37], [2.47, 2.77, 11.45], [0.02, 8.29, 11.71], [0.74, 10.19, 11.72], [1.27, 6.56, 12.03], [3.81, 6.48, 12.19], [1.27, 1.2, 12.21], [3.81, 1.11, 12.37], [3.25, 8.91, 12.65], [2.55, 10.82, 12.68], [0.01, 4.96, 12.97], [3.25, 3.83, 12.98], [0.71, 8.34, 13.75], [2.55, 7.21, 13.77], [0.01, 1.35, 14.06], [0.71, 3.26, 14.08], [1.27, 11.06, 14.36], [3.81, 10.97, 14.53], [1.27, 5.69, 14.54], [3.81, 5.61, 14.71], [3.25, 1.98, 14.99], [2.55, 3.9, 15.02], [0.01, 9.46, 15.3], [3.25, 8.33, 15.32], [0.71, 1.41, 16.09], [2.55, 0.28, 16.11], [0.01, 5.84, 16.39], [0.71, 7.75, 16.42], [1.27, 4.13, 16.7], [3.81, 4.04, 16.87], [1.27, 10.18, 16.88], [3.81, 10.1, 17.05], [3.25, 6.47, 17.33], [2.55, 8.39, 17.35], [0.01, 2.53, 17.64], [3.25, 1.4, 17.66], [0.71, 5.9, 18.43], [2.55, 4.77, 18.44], [0.01, 10.33, 18.73], [0.71, 0.83, 18.76], [1.27, 8.62, 19.04], [3.81, 8.54, 19.2], [1.27, 3.26, 19.22], [3.83, 3.14, 19.44], [3.29, 10.98, 19.7], [2.53, 1.45, 19.71], [5.06, 6.99, 19.96], [3.24, 5.87, 19.99], [0.76, 10.44, 20.75], [2.51, 9.23, 20.78], [0.05, 3.38, 21.11], [0.74, 5.29, 21.04], [1.28, 1.74, 21.35], [3.83, 1.61, 21.68], [1.21, 7.73, 21.47], [3.75, 7.53, 21.83], [3.48, 4.11, 22.14], [2.43, 5.83, 22.06], [-0.02, 0.06, 22.3], [3.29, 10.3, 22.31], [1.12, 3.67, 23.14], [2.64, 2.34, 23.27], [5.04, 7.8, 23.38], [0.73, 9.68, 23.31], [1.42, 6.42, 23.73], [4.05, 6.28, 24.44], [1.31, 0.78, 23.66], [3.78, 0.54, 24.39], [3.71, 8.95, 24.6], [2.31, 10.47, 24.23], [0.45, 4.78, 24.82], [3.94, 3.22, 24.6], [0.96, 3.44, 36.63], [4.56, 4.87, 36.58], [3.64, 3.44, 35.3], [1.93, 4.87, 35.28], [1.08, 3.44, 33.78], [4.47, 4.87, 33.76], [3.62, 3.44, 32.33], [1.94, 4.87, 32.32], [1.08, 3.44, 30.84], [4.47, 4.87, 30.87], [3.61, 3.44, 29.41], [1.91, 4.87, 29.38], [1.07, 3.44, 27.86], [4.42, 4.88, 27.99], [3.56, 3.51, 26.53], [1.94, 4.87, 26.5], [0.96, 6.3, 36.63], [4.56, 7.72, 36.58], [3.64, 6.3, 35.3], [1.93, 7.72, 35.28], [1.08, 6.3, 33.78], [4.47, 7.72, 33.76], [3.62, 6.3, 32.33], [1.94, 7.72, 32.32], [1.08, 6.3, 30.84], [4.48, 7.73, 30.86], [3.61, 6.3, 29.41], [1.92, 7.73, 29.39], [1.06, 6.3, 27.87], [4.48, 7.7, 27.92], [3.55, 6.24, 26.46], [2.01, 7.75, 26.57], [0.96, 9.15, 36.63], [4.56, 10.58, 36.58], [3.64, 9.15, 35.3], [1.93, 10.58, 35.28], [1.08, 9.15, 33.78], [4.47, 10.58, 33.76], [3.62, 9.15, 32.33], [1.94, 10.58, 32.32], [1.09, 9.15, 30.85], [4.49, 10.58, 30.85], [3.63, 9.16, 29.41], [1.94, 10.58, 29.37], [1.13, 9.14, 27.87], [4.52, 10.59, 27.87], [3.62, 9.08, 26.55], [2.13, 10.58, 26.44], [0.96, 0.59, 36.63], [4.56, 2.02, 36.58], [3.64, 0.59, 35.3], [1.93, 2.01, 35.28], [1.08, 0.59, 33.78], [4.47, 2.01, 33.76], [3.62, 0.59, 32.33], [1.94, 2.01, 32.32], [1.09, 0.59, 30.84], [4.48, 2.01, 30.86], [3.64, 0.59, 29.38], [1.93, 2.01, 29.37], [1.14, 0.59, 27.84], [4.49, 2.02, 27.9], [3.65, 0.66, 26.43], [2.04, 1.97, 26.52]], "largest_force_eV_per_A": 0.05}, "run_times": ["structure search with the learned potential PET-MAD and D3 (160 atoms): 469 s on 16 vCPUs (AMD EPYC).", "r²SCAN+rVV10 potentials and edges of a bulk crystal in our DFT code (12 atoms): 8 s on 16 vCPUs (Intel Xeon).", "HSE06 band edges of a bulk crystal in our DFT code (12 atoms): 8 s on 16 vCPUs (AMD EPYC).", "r²SCAN+rVV10 relaxation of a slab in our DFT code, 3 runs (64 to 160 atoms): 66 to 784 s each on 16 vCPUs (AMD EPYC).", "r²SCAN+rVV10 single point of a slab in our DFT code, 3 runs (64 to 160 atoms): 22 to 552 s each on 16 vCPUs (AMD EPYC)."]}